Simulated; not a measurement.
{"formula": "Y3RuZn2", "space_group": "Cmmm", "property": "plasma frequency and Fermi velocity", "method": {"name": "r²SCAN", "program": "The DFT code and BoltzTraP2 26.3.1", "known_error": "In our tests on 28 metals, its plasma frequencies missed the measured ones by 13% in the median and were mostly too high, most of all in the magnets Fe and FeSn, at 1.7 and 2.6 times the measured."}, "notes": ["BoltzTraP2 interpolated the bands from 2498 irreducible k-points. The sums over the Fermi surface are at 300 K, without spin–orbit coupling. The plasma frequency is Drude's, unscreened. All electrons are taken to have one mean free path λ, which isn't calculated. Correlations that make electrons heavier are left out."], "structure": {"cell": {"a": 4.937, "b": 14.801, "c": 7.088}, "sites": [["Y", "4k", 0, 0, 0.2399], ["Y", "8n", 0, 0.3298, 0.235], ["Ru", "4i", 0, 0.1649, 0], ["Zn", "2b", 0.5, 0, 0], ["Zn", "2c", 0.5, 0, 0.5], ["Zn", "4j", 0, 0.1661, 0.5]], "relaxed_in": "r²SCAN", "starting_structure": "a guess, made by putting other elements into another crystal's structure, and relaxing or resizing it with learned potentials"}, "values": {"plasma_frequency_eV": 3.47, "rms_fermi_velocity_1e5_m_per_s": 4.02, "resistivity_times_mean_free_path_1e-16_ohm_m2": 17.3, "lowest_plasma_frequency_eV": 3.21, "highest_plasma_frequency_eV": 3.64, "resistivity_times_mean_free_path_along_best_axis_1e-16_ohm_m2": 16.0, "resistivity_times_mean_free_path_along_worst_axis_1e-16_ohm_m2": 19.7}, "ground_state": {"method": "r²SCAN", "program": "dft", "energy_above_hull_meV_per_atom": 0, "magnetic_order": "none"}, "notes_on_the_results": {"notes": ["The plasma frequency is 3.64 eV along c, 3.56 along a and 3.21 along b, with a root mean square of 3.47. On their own k-mesh, these sums have 0.62 states per eV and atom at the Fermi level.", "The resistivity times λ is 16.0 × 10⁻¹⁶ Ω m² along a, 16.6 along c and 19.7 along b, with a harmonic mean of 17.3."]}, "run_times": {"this_property": ["r²SCAN single point with band energies, 10 runs (12 atoms, 200 k-points): from 10 s (bands at 70 k-points) to 45 s (bands at 1,249 k-points) on 16 vCPUs (AMD EPYC), summing to 3.9 min.", "BoltzTraP2, band interpolation and Boltzmann transport, 5 runs (12 atoms, 7 bands): from 4 s (70 irreducible k-points) to 38 s (2,498 irreducible k-points) on 4 vCPUs (AMD EPYC), summing to 59 s.", "Together these used 66 vCPU-minutes."]}}